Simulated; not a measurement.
{"property": "nucleation of a metal on a surface: a small cluster, flat against heaped", "metal": "Nb", "atoms": 4, "substrate": "Cu(111)", "series": ["Nb clusters on Cu(111), by the number of atoms", "Clusters of 4 atoms on Cu(111), by the metal", "Clusters of 4 Nb atoms, by the substrate"], "slab": "The slab was cut from the bulk crystal, and its lowest 32 atoms are held. Its cell has 64 atoms.", "method": "Plane-wave PAW DFT, with a dipole correction, a 3×3 k-mesh and 0.15 eV of Gaussian smearing, from which the energies are extrapolated to none. r²SCAN+rVV10 (cutoff 450 eV) chose the structures. RPBE (420 eV) and PBEsol (420 eV) relaxed those again wherever they give a value, with no wider search. Each of these has its own lattice constant. In the DFT code each final energy had a search for lower electronic states with collinear spins, which doesn't try every magnetic order. There is no spin–orbit, zero-point or thermal term, and no vibrations were calculated. The free atom is in each method's lowest state, which needn't be the real atom's.", "search": "The learned potentials PET-MAD-S v1.6.0 and PET-OMat-S v1.0.0 (with D3) relaxed 200 random, grown and altered starts, and any that split or came within 4.3 Å of its periodic image was dropped. r²SCAN+rVV10 at 450 eV on a 2×2 k-mesh shifted off Γ began to relax 11 of their low structures, and went on with 6, of which 3 had the full settings. A potential also chose some of the relaxations' steps, but every structure here ends on DFT's own forces (at most 0.06 eV/Å, or 0.08 in the other relaxed methods).", "definitions": "A cluster is heaped if an atom sits on top of others, or stands over 1.2 Å above one and clearly further from the slab, so an upright one counts. Any other is called flat, and can be tilted, puckered or even three-dimensional. Either may be a saddle. One under which a bond of the slab has parted counts apart, as reacted. Reactions, alloying and defects weren't searched for. But for their difference, the energies are of the lower of flat and heaped, and a positive binding is a gain.", "known_errors": "This method missed our own marks against measurements. In r²SCAN+rVV10, dimers' binding on metals had a median error of 47% (0.09 eV; always guessing the measured median gives 34%), too strong in 6 of 14, with the right sign in 10 of 11 changes over 0.1 eV. Lone atoms' binding, nearly all on metals, had a median error of 26% (0.53 eV; always guessing the measured median gives 15%), too strong in 21 of 26, with the right sign in 48 of 62 changes over 0.1 eV. Whether the flat cluster of six is the lower gave the observed wetting in 50 of 59 pairs, and wrongly said 'wets' in 9 and 'does not wet' in 0, while guessing that metals alone are wetted gets 50. No nitride, silica or passivated face was among these. A search of twice the effort from another seed, on 25 random pairs of this sort, ended over 0.1 eV lower for 8 of 129 structures and as much higher for 1 (by at most 1.2 eV, or 11% of that one's binding against free atoms). It found 6 forms that the first hadn't, and missed 3. With a denser mesh (and a metal one layer thicker) or a wider sheet, the binding per atom of 12 clusters of four against free atoms moved by at most 0.09 eV (2%). Heaped less flat moved by at most 0.11 eV (10% of its mean size), but for one case whose new search missed the lowest heap, by 2.0 eV.", "doubts": ["Some of these results are doubtful; see the notes after them."], "energies_eV": {"heaped less flat, for the whole cluster (positive if flat is lower)": {"r²SCAN+rVV10": 1.21, "RPBE": 0.81, "PBEsol": 1.22}, "binding per atom, against lone adatoms": {"r²SCAN+rVV10": 1.76, "RPBE": 1.89, "PBEsol": 2.15}, "binding of the last atom, against a lone adatom": {"r²SCAN+rVV10": 2.48, "RPBE": 2.54, "PBEsol": 2.93}, "energy per atom over the bulk metal": {"r²SCAN+rVV10": 1.58, "RPBE": 1.53, "PBEsol": 1.6}, "binding per atom, against free atoms": {"r²SCAN+rVV10": 5.18, "RPBE": 4.85, "PBEsol": 6.1}, "binding against two clusters, of 2 and 2 atoms": {"r²SCAN+rVV10": 2.33, "RPBE": 2.25, "PBEsol": 2.52}}, "agreement_on_the_sign": {"heaped less flat, for the whole cluster (positive if flat is lower)": "all 3 methods agree", "binding per atom, against lone adatoms": "all 3 methods agree"}, "structures_in_r²SCAN+rVV10": {"surface_cell_ang": [[10.07, 0.0], [5.04, 8.72]], "flat": {"shape": "planar", "raised_atoms": 0, "distances_between_neighbours_ang": [2.4, 2.42, 2.44, 2.46, 2.71], "each_atom's_nearest_in_the_slab_ang": ["Cu 2.68, Cu 2.69, Cu 2.84", "Cu 2.71, Cu 2.73, Cu 2.78", "Cu 2.54, Cu 2.62, Cu 2.66", "Cu 2.59, Cu 2.61, Cu 2.67"], "heights_over_the_clean_slab's_highest_atom_but_H_ang": [2.28, 2.29, 2.12, 2.12], "largest_move_of_a_slab_atom_but_H_ang": 0.1, "bader_charge_e": 1.4, "atoms'_Hirshfeld_moments_muB": [0.0, 0.0, 0.0, 0.0], "moment_of_the_cell_muB": 0.0, "work_function_eV": 3.37, "binding_within_the_cluster_lifted_off_and_frozen_eV": 11.41, "binding_of_that_frozen_cluster_to_the_slab_eV": 9.33, "distance_to_its_periodic_image_ang": 6.8, "atoms_from_its_middle_ang": ["Nb 0.73 -1.14 0.08", "Nb -0.72 1.15 0.09", "Nb -1.72 -1.07 -0.08", "Nb 1.70 1.06 -0.08"], "nearest_slab_atoms_ang": ["Cu -0.65 -0.33 -2.26", "Cu 0.53 1.88 -2.24", "Cu 1.86 -0.39 -2.25", "Cu -1.99 -2.58 -2.20", "Cu -3.24 -0.35 -2.15", "Cu 3.08 1.83 -2.23", "Cu 0.49 -2.58 -2.17", "Cu -2.03 1.81 -2.19"]}, "heaped": {"shape": "three-dimensional", "raised_atoms": 1, "distances_between_neighbours_ang": [2.52, 2.53, 2.53, 2.65, 2.65, 2.66], "each_atom's_nearest_in_the_slab_ang": ["Cu 2.51, Cu 2.67", "Cu 2.51, Cu 2.67", "Cu 2.52, Cu 2.67, Cu 2.89", "Cu 4.19"], "heights_over_the_clean_slab's_highest_atom_but_H_ang": [2.11, 2.11, 2.11, 4.12], "largest_move_of_a_slab_atom_but_H_ang": 0.2, "bader_charge_e": 1.33, "atoms'_Hirshfeld_moments_muB": [0.0, 0.0, 0.0, 0.0], "moment_of_the_cell_muB": 0.0, "work_function_eV": 3.48, "binding_within_the_cluster_lifted_off_and_frozen_eV": 11.77, "binding_of_that_frozen_cluster_to_the_slab_eV": 7.76, "distance_to_its_periodic_image_ang": 7.9, "atoms_from_its_middle_ang": ["Nb -0.76 -1.33 -0.50", "Nb 1.53 0.00 -0.50", "Nb -0.77 1.33 -0.50", "Nb 0.00 0.00 1.51"], "nearest_slab_atoms_ang": ["Cu 2.62 0.00 -2.77", "Cu -1.31 -2.26 -2.77", "Cu -1.31 2.27 -2.77", "Cu 0.00 0.00 -2.69", "Cu -2.48 0.00 -2.42", "Cu 1.24 -2.14 -2.43", "Cu 1.24 2.15 -2.42"]}}, "lone_adatom": {"binding_against_the_free_atom_eV": {"r²SCAN+rVV10": 3.43, "RPBE": 2.96, "PBEsol": 3.95}, "in_r²SCAN+rVV10": {"each_atom's_nearest_in_the_slab_ang": ["Cu 2.52, Cu 2.52, Cu 2.52"], "heights_over_the_clean_slab's_highest_atom_but_H_ang": [1.97], "largest_move_of_a_slab_atom_but_H_ang": 0.08, "bader_charge_e": 0.65, "atoms'_Hirshfeld_moments_muB": [2.9], "moment_of_the_cell_muB": 3.6, "work_function_eV": 3.87}}, "free_atom's_unpaired_electrons": {"r²SCAN+rVV10": 5.0, "RPBE": 5.0, "PBEsol": 5.0}, "bulk_metal_cohesive_energy_eV": {"r²SCAN+rVV10": 6.76, "RPBE": 6.39, "PBEsol": 7.7}, "clean_slab_in_r²SCAN+rVV10": {"work_function_eV": 4.93}, "other_runs": "Those of the lone adatom, the clean slab and the other references are in this pair's record of two atoms, and each smaller cluster's in its own.", "notes_on_the_results": {"doubts": ["The program questioned the state or energy of the free atom in PBEsol (fractionally_occupied_shell)."]}, "run_times": ["search for a cluster's structures on the learned potential PET-MAD-S v1.6.0 (68 atoms): 350 s on 8 vCPUs (AMD EPYC).", "search for a cluster's structures on the learned potential PET-OMat-S v1.0.0 (68 atoms): 195 s on 8 vCPUs (Intel Xeon).", "r²SCAN+rVV10 points of a first look at a cluster (first steps chosen on PET-MAD-S v1.6.0, corrected to them), in the DFT code, 6 runs (68 atoms): 62 to 104 s each on 8 vCPUs (AMD EPYC).", "r²SCAN+rVV10 points of a first look at a cluster (first steps chosen on PET-OMat-S v1.0.0, corrected to them), in the DFT code, 5 runs (68 atoms): 58 to 63 s each on 8 vCPUs (AMD EPYC).", "r²SCAN+rVV10 points that relax a cluster (first steps chosen on PET-OMat-S v1.0.0, corrected to them), in the DFT code, 2 runs (68 atoms): 119 to 179 s each on 8 vCPUs (AMD EPYC).", "r²SCAN+rVV10 points that relax a cluster, with the search for lower states (first steps chosen on PET-MAD-S v1.6.0, corrected to them), in the DFT code, 2 runs (68 atoms): 484 to 503 s each on 16 vCPUs (AMD EPYC).", "r²SCAN+rVV10 points that relax a cluster, with the search for lower states (first steps chosen on PET-OMat-S v1.0.0, corrected to them), in the DFT code (68 atoms): 492 s on 16 vCPUs (AMD EPYC).", "RPBE points that relax a cluster, with the search for lower states (first steps chosen on PET-MAD-S v1.6.0, corrected to them), in the DFT code (68 atoms): 248 s on 16 vCPUs (AMD EPYC).", "PBEsol points that relax a cluster, with the search for lower states (first steps chosen on PET-MAD-S v1.6.0, corrected to them), in the DFT code (68 atoms): 434 s on 16 vCPUs (AMD EPYC 9755).", "r²SCAN+rVV10 single points of a cluster lifted off its slab, with the search for lower states, in the DFT code, 2 runs (4 atoms): 87 to 220 s each on 8 vCPUs (AMD EPYC).", "RPBE points that relax a cluster, with the search for lower states (first steps chosen on PET-OMat-S v1.0.0, corrected to them), in the DFT code (68 atoms): 400 s on 16 vCPUs (Intel Xeon 6975P-C).", "PBEsol points that relax a cluster, with the search for lower states (first steps chosen on PET-OMat-S v1.0.0, corrected to them), in the DFT code (68 atoms): 345 s on 16 vCPUs (AMD EPYC 9755)."]}